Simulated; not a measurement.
{"series": "Thermal ALD from Ru(C2H5)Cp(CO)2 and O2", "what_changes": "the film or its face", "about": "These values are gathered from the members' own records, and the series may have further members that aren't given here. A pair of members is compared in the methods that have both. The methods disagree on it if two put it in opposite orders, each by more than any stated margin, and it's otherwise too close to tell if one is within that margin. Signs are counted likewise. A percentage is null where the mean size is within the margin. Agreement between methods doesn't show that they're right.", "quantities": [{"quantity": "the lowest temperature at which the film grows, limited or not, in K", "methods_and_checks": ["Our own mean-field simulations of thermal ALD on one face of the film, every 25 °C from 50 to 650 °C, with rate constants from plane-wave DFT: rev-vdW-DF2's structures and vibrations, and each functional's single points. Doses are 10 Pa of the precursor for 2 s and 100 Pa of each co-reactant for 10 s. optB88-vdW is close kin to rev-vdW-DF2, and RPBE has no dispersion, which can give a molecule a false barrier to landing. The model has only the film's own surface and buries free carbon only where a quantity says so, so it can miss the decomposition that ends a real window. It assumes that by-products never return, so that an uphill cycle can run, that a dose of Si or B limits itself, and that just one layer of a compound film can react in a cycle, and mixes freely. It also assumes that H and a co-reactant's own species don't crowd the precursor's, though in DFT's layers they do. Many windows rest on that, so a note gives rev-vdW-DF2's value with shared crowding where it differs. Each cycle has its own list of steps, whose choice can change a carbon-bearing precursor's growth hundreds of times, and decide whether there is any. A full layer can jam, since a step's products need their whole size in it, which can give a false lack of growth. Growth can be very sensitive to those sizes: making one residue 7% smaller cut one cycle's a hundredfold, and giving fragments that differ only in H their own sizes, in place of one, moved some onsets by over 200 K, in several functionals alike. Growth counts as the film's where it's near its composition, the precursor doesn't go on depositing with its residues, and no one foreign solid stays favoured, with over one atom a nm² of its foreign elements on the face, through all the doses (in unlimited growth, the precursor's) of the last cycle, or of most of the last ones where they swing. One usually is after some dose, so a real film may be impure. Growth doesn't count as self-limited where a longer dose of the precursor, or of a co-reactant with Al or Zn, was found to raise the deposit steeply, to several layers. All four functionals put every checked deposition from a halide, a carbonyl or RuO4 too far uphill, by about half of its enthalpy's mean size, so a lack of growth, or etching, may be false even where they agree. This model missed our pass mark against published processes (70% of each outcome right, and temperatures within 50 K, better than guessing their median and 75% in order). So did an earlier version, whose cases guided its changes. It ran at its own doses, on flat faces, and is fitted to no case, but wasn't built blind to any. Growth counted, self-limited or not, at any temperature that the paper tried, unless one foreign solid stayed favoured. The figures are rev-vdW-DF2's. Its new cases are too few for a pass. Of 6 processes that grew the metal, it grew it in 3, but all of those are just old cases with one more dose. In 6 that grew an oxide or a nitride, it grew no metal, but nothing else either. For 7 precursors, its temperatures of decomposition were a mean 219 K from the published ones (42% of the absolute temperature; +162 K with its sign), or 120 K (23%; +40 K) if their carbon can become graphite, against 85 K for guessing their median. Many of the published ones are only upper bounds, and one is disputed. On the old cases, which are no test of the changes, it grew the metal in 19 of the 24 that did (RPBE in 4, and rev-vdW-DF2 in 2 if every adsorbate crowds every other), and wrongly in 3 of the 11 that didn't. It was off by 78 K (16%; +58 K) in 18 lowest reported temperatures of growth, against 47 K for guessing, and by 267 K (50%; +255 K) in 8 of decomposition, or 126 K (24%; +37 K) with graphite, against 86 K. Temperatures outside 50 to 650 °C count as those ends, and without graphite 9 of the 15 precursors didn't decompose below 650 °C. Most of the processes that grew the metal burn the ligands of Ru, Rh or Ir, and none confirms the model's growth from a chloride, or of a silicide or an aluminide. The model also missed our pass mark on published processes for Co, Cu, Ni, Pt, W and four nitrides, with no silicide or aluminide among them. They were listed beforehand, but the model was then changed after runs on closely related cycles, and a few weren't calculated. In rev-vdW-DF2 it grew the metal in 13 of 15 that did (7 if every adsorbate crowds every other, and 4 in RPBE), though two of those were only a Cu precursor's own decomposition. The count stayed at 13 until more of nitrogen's steps were added, which made it 14, but that came after these results had been seen, so the gain is no test. It grew the metal in just 2 of 12 more that had been set aside as poorer tests. It grew a conducting nitride in 2 of 10 that did, and only from 450 °C. Of 28 that gave an oxide, another nitride or nothing, it wrongly grew the conductor in 11 (4 with that crowding), and nothing in 14. With O₂ or O₃ as the only co-reactant, all 12 processes of Co, Cu, Ni and W really gave oxides, but it gave the metal in 7. It was off by a mean 122 K (23% of the absolute temperature; +89 K with its sign) in 11 lowest reported temperatures of growth, most of all on the nitrides, against 79 K for guessing their median. In 11 temperatures of decomposition, many only bounds and none on Cu or Ni, it was off by 264 K (51%; +264 K), or 135 K (26%; +84 K) with graphite, against 66 K. Those figures count as 650 °C the 2 that didn't grow below that, and the 7 that didn't decompose (1 with graphite)."], "members": [{"member": "Ru(0001)", "note": "With shared crowding, none. The cycles already deposit from 448 K in RPBE (solid RuO2), and only the favouring of that solid keeps this from counting. How much of it would form wasn't calculated. At 325 °C rev-vdW-DF2 favours solid C after Ru(C2H5)Cp(CO)2, by 0.87 eV an atom; and RuO2 after O2, by 0.66 eV an atom. The model keeps such atoms on top, for another dose to remove, so a real film may be less pure, or that solid. The precursor's carbon has no sink in the model's main runs, so any that stays shuts the face, and limits the growth by assumption. A lack of deposition by the precursor alone, or a window's upper end, is therefore no sign that it's stable. In the other limit, if its carbon can also become graphite with no barrier, which may be too easy, the precursor alone first goes on depositing at 375 °C in rev-vdW-DF2. Only bare C atoms and chains become graphite, so any other fragments can jam the face, and delay that by over 100 K. RuO2 leaves as fast as its vapour pressure in the model allows at 500 °C in RPBE. That rate is an upper bound, and the pressure can be several powers of ten off, so any etching, onset or end of growth there is unsure. Up to 400 °C the film is etched as RuO4 in only some functionals (375 to 400 °C in RPBE), so that may be their error.", "rev-vdW-DF2": 498.0}, {"member": "Ru(10-11)", "note": "With shared crowding, none. The cycles already deposit from 448 K in rev-vdW-DF2 (solid RuO2), 473 K in r²SCAN+rVV10 (solid RuO2) and 448 K in optB88-vdW (solid RuO2), and only the favouring of that solid keeps this from counting. How much of it would form wasn't calculated. At 300 °C rev-vdW-DF2 favours solid C after Ru(C2H5)Cp(CO)2, by 0.72 eV an atom; and RuO2 after O2, by 0.68 eV an atom. The model keeps such atoms on top, for another dose to remove, so a real film may be less pure, or that solid. The precursor's carbon has no sink in the model's main runs, so any that stays shuts the face, and limits the growth by assumption. A lack of deposition by the precursor alone, or a window's upper end, is therefore no sign that it's stable. In the other limit, if its carbon can also become graphite with no barrier, which may be too easy, the precursor alone first goes on depositing at 325 °C in rev-vdW-DF2. Only bare C atoms and chains become graphite, so any other fragments can jam the face, and delay that by over 100 K. RuO3 leaves as fast as its vapour pressure in the model allows at 625 to 650 °C in r²SCAN+rVV10. That rate is an upper bound, and the pressure can be several powers of ten off, so any etching, onset or end of growth there is unsure. Near or below the simulated amounts of O*, DFT's layers rebuild the face or react, so their saturation is unsure, and a real face may go on reacting.", "rev-vdW-DF2": 473.0, "r²SCAN+rVV10": 498.0, "optB88-vdW": 473.0, "RPBE": 473.0}, {"member": "Ru(10-15)", "note": "At 300 °C rev-vdW-DF2 favours solid C after Ru(C2H5)Cp(CO)2, by 0.06 eV an atom; and RuO2 after O2, by 0.68 eV an atom. The model keeps such atoms on top, for another dose to remove, so a real film may be less pure, or that solid. In the model all sites are alike, and each fragment and top has the best place that was found, so on this face every site can act as the step's edge, and the terraces have no paths of their own. As the precursor lands, a ligand already lets go of much of its hold on the metal, so its binding includes that, and its first barriers aren't those of the whole molecule. Whether a search finds such a form is partly chance, and can make similar precursors' binding differ by over 2 eV. The precursor's carbon has no sink in the model's main runs, so any that stays shuts the face, and limits the growth by assumption. A lack of deposition by the precursor alone, or a window's upper end, is therefore no sign that it's stable. In the other limit, if its carbon can also become graphite with no barrier, which may be too easy, the precursor alone first goes on depositing at 300 °C in rev-vdW-DF2. Only bare C atoms and chains become graphite, so any other fragments can jam the face, and delay that by over 100 K. RuO2 or RuO3 leaves as fast as its vapour pressure in the model allows at 550 to 650 °C in rev-vdW-DF2; 600 to 650 °C in r²SCAN+rVV10; 525 to 650 °C in optB88-vdW; 400 to 575 °C in RPBE. That rate is an upper bound, and the pressure can be several powers of ten off, so any etching, onset or end of growth there is unsure. Up to 400 °C the film is etched as RuO4 in only some functionals (275 to 400 °C in RPBE), so that may be their error. Near or below the simulated amounts of O*, DFT's layers rebuild the face or react, so their saturation is unsure, and a real face may go on reacting.", "rev-vdW-DF2": 448.0, "r²SCAN+rVV10": 473.0, "optB88-vdW": 473.0, "RPBE": 473.0}]}, {"quantity": "the lowest temperature at which one dose of the precursor by itself leaves a C atom a nm² in broken ligands, in K", "methods_and_checks": ["Our own mean-field simulations of thermal ALD on one face of the film, every 25 °C from 50 to 650 °C, with rate constants from plane-wave DFT: rev-vdW-DF2's structures and vibrations, and each functional's single points. Doses are 10 Pa of the precursor for 2 s and 100 Pa of each co-reactant for 10 s. optB88-vdW is close kin to rev-vdW-DF2, and RPBE has no dispersion, which can give a molecule a false barrier to landing. The model has only the film's own surface and buries free carbon only where a quantity says so, so it can miss the decomposition that ends a real window. It assumes that by-products never return, so that an uphill cycle can run, that a dose of Si or B limits itself, and that just one layer of a compound film can react in a cycle, and mixes freely. It also assumes that H and a co-reactant's own species don't crowd the precursor's, though in DFT's layers they do. Many windows rest on that, so a note gives rev-vdW-DF2's value with shared crowding where it differs. Each cycle has its own list of steps, whose choice can change a carbon-bearing precursor's growth hundreds of times, and decide whether there is any. A full layer can jam, since a step's products need their whole size in it, which can give a false lack of growth. Growth can be very sensitive to those sizes: making one residue 7% smaller cut one cycle's a hundredfold, and giving fragments that differ only in H their own sizes, in place of one, moved some onsets by over 200 K, in several functionals alike. Growth counts as the film's where it's near its composition, the precursor doesn't go on depositing with its residues, and no one foreign solid stays favoured, with over one atom a nm² of its foreign elements on the face, through all the doses (in unlimited growth, the precursor's) of the last cycle, or of most of the last ones where they swing. One usually is after some dose, so a real film may be impure. Growth doesn't count as self-limited where a longer dose of the precursor, or of a co-reactant with Al or Zn, was found to raise the deposit steeply, to several layers. All four functionals put every checked deposition from a halide, a carbonyl or RuO4 too far uphill, by about half of its enthalpy's mean size, so a lack of growth, or etching, may be false even where they agree. This model missed our pass mark against published processes (70% of each outcome right, and temperatures within 50 K, better than guessing their median and 75% in order). So did an earlier version, whose cases guided its changes. It ran at its own doses, on flat faces, and is fitted to no case, but wasn't built blind to any. Growth counted, self-limited or not, at any temperature that the paper tried, unless one foreign solid stayed favoured. The figures are rev-vdW-DF2's. Its new cases are too few for a pass. Of 6 processes that grew the metal, it grew it in 3, but all of those are just old cases with one more dose. In 6 that grew an oxide or a nitride, it grew no metal, but nothing else either. For 7 precursors, its temperatures of decomposition were a mean 219 K from the published ones (42% of the absolute temperature; +162 K with its sign), or 120 K (23%; +40 K) if their carbon can become graphite, against 85 K for guessing their median. Many of the published ones are only upper bounds, and one is disputed. On the old cases, which are no test of the changes, it grew the metal in 19 of the 24 that did (RPBE in 4, and rev-vdW-DF2 in 2 if every adsorbate crowds every other), and wrongly in 3 of the 11 that didn't. It was off by 78 K (16%; +58 K) in 18 lowest reported temperatures of growth, against 47 K for guessing, and by 267 K (50%; +255 K) in 8 of decomposition, or 126 K (24%; +37 K) with graphite, against 86 K. Temperatures outside 50 to 650 °C count as those ends, and without graphite 9 of the 15 precursors didn't decompose below 650 °C. Most of the processes that grew the metal burn the ligands of Ru, Rh or Ir, and none confirms the model's growth from a chloride, or of a silicide or an aluminide. The model also missed our pass mark on published processes for Co, Cu, Ni, Pt, W and four nitrides, with no silicide or aluminide among them. They were listed beforehand, but the model was then changed after runs on closely related cycles, and a few weren't calculated. In rev-vdW-DF2 it grew the metal in 13 of 15 that did (7 if every adsorbate crowds every other, and 4 in RPBE), though two of those were only a Cu precursor's own decomposition. The count stayed at 13 until more of nitrogen's steps were added, which made it 14, but that came after these results had been seen, so the gain is no test. It grew the metal in just 2 of 12 more that had been set aside as poorer tests. It grew a conducting nitride in 2 of 10 that did, and only from 450 °C. Of 28 that gave an oxide, another nitride or nothing, it wrongly grew the conductor in 11 (4 with that crowding), and nothing in 14. With O₂ or O₃ as the only co-reactant, all 12 processes of Co, Cu, Ni and W really gave oxides, but it gave the metal in 7. It was off by a mean 122 K (23% of the absolute temperature; +89 K with its sign) in 11 lowest reported temperatures of growth, most of all on the nitrides, against 79 K for guessing their median. In 11 temperatures of decomposition, many only bounds and none on Cu or Ni, it was off by 264 K (51%; +264 K), or 135 K (26%; +84 K) with graphite, against 66 K. Those figures count as 650 °C the 2 that didn't grow below that, and the 7 that didn't decompose (1 with graphite)."], "members": [{"member": "Ru(0001)", "note": "Perhaps lower in rev-vdW-DF2, r²SCAN+rVV10, optB88-vdW and RPBE. The precursor's carbon has no sink in the model's main runs, so any that stays shuts the face, and limits the growth by assumption. A lack of deposition by the precursor alone, or a window's upper end, is therefore no sign that it's stable. In the other limit, if its carbon can also become graphite with no barrier, which may be too easy, the precursor alone first goes on depositing at 375 °C in rev-vdW-DF2. Only bare C atoms and chains become graphite, so any other fragments can jam the face, and delay that by over 100 K.", "rev-vdW-DF2": 323.0, "r²SCAN+rVV10": 323.0, "optB88-vdW": 323.0, "RPBE": 323.0}, {"member": "Ru(10-11)", "note": "Perhaps lower in rev-vdW-DF2, r²SCAN+rVV10, optB88-vdW and RPBE. The precursor's carbon has no sink in the model's main runs, so any that stays shuts the face, and limits the growth by assumption. A lack of deposition by the precursor alone, or a window's upper end, is therefore no sign that it's stable. In the other limit, if its carbon can also become graphite with no barrier, which may be too easy, the precursor alone first goes on depositing at 325 °C in rev-vdW-DF2. Only bare C atoms and chains become graphite, so any other fragments can jam the face, and delay that by over 100 K. Near or below the simulated amounts of O*, DFT's layers rebuild the face or react, so their saturation is unsure, and a real face may go on reacting.", "rev-vdW-DF2": 323.0, "r²SCAN+rVV10": 323.0, "optB88-vdW": 323.0, "RPBE": 323.0}, {"member": "Ru(10-15)", "note": "Perhaps lower in rev-vdW-DF2, r²SCAN+rVV10, optB88-vdW and RPBE. With shared crowding, 348 K. In the model all sites are alike, and each fragment and top has the best place that was found, so on this face every site can act as the step's edge, and the terraces have no paths of their own. As the precursor lands, a ligand already lets go of much of its hold on the metal, so its binding includes that, and its first barriers aren't those of the whole molecule. Whether a search finds such a form is partly chance, and can make similar precursors' binding differ by over 2 eV. The precursor's carbon has no sink in the model's main runs, so any that stays shuts the face, and limits the growth by assumption. A lack of deposition by the precursor alone, or a window's upper end, is therefore no sign that it's stable. In the other limit, if its carbon can also become graphite with no barrier, which may be too easy, the precursor alone first goes on depositing at 300 °C in rev-vdW-DF2. Only bare C atoms and chains become graphite, so any other fragments can jam the face, and delay that by over 100 K. Near or below the simulated amounts of O*, DFT's layers rebuild the face or react, so their saturation is unsure, and a real face may go on reacting.", "rev-vdW-DF2": 323.0, "r²SCAN+rVV10": 323.0, "optB88-vdW": 323.0, "RPBE": 323.0}], "agreement": {"margin": 25.0, "all methods but RPBE": {"on_each_member's_sign": {"agree": 3, "disagree": 0}, "on_each_pair's_order": {"agree": 0, "disagree": 0, "too_close_to_tell": 3}}, "all methods": {"on_each_member's_sign": {"agree": 3, "disagree": 0}, "on_each_pair's_order": {"agree": 0, "disagree": 0, "too_close_to_tell": 3}}, "r²SCAN+rVV10 against rev-vdW-DF2": {"on_each_member's_sign": {"agree": 3, "disagree": 0}, "on_each_pair's_order": {"agree": 0, "disagree": 0, "too_close_to_tell": 3}, "mean_difference": 0.0, "mean_absolute_difference_as_percent_of_the_mean_size": 0.0, "mean_absolute_difference_in_changes_between_members_as_percent_of_their_mean_size": null}, "optB88-vdW against rev-vdW-DF2": {"on_each_member's_sign": {"agree": 3, "disagree": 0}, "on_each_pair's_order": {"agree": 0, "disagree": 0, "too_close_to_tell": 3}, "mean_difference": 0.0, "mean_absolute_difference_as_percent_of_the_mean_size": 0.0, "mean_absolute_difference_in_changes_between_members_as_percent_of_their_mean_size": null}, "RPBE against rev-vdW-DF2": {"on_each_member's_sign": {"agree": 3, "disagree": 0}, "on_each_pair's_order": {"agree": 0, "disagree": 0, "too_close_to_tell": 3}, "mean_difference": 0.0, "mean_absolute_difference_as_percent_of_the_mean_size": 0.0, "mean_absolute_difference_in_changes_between_members_as_percent_of_their_mean_size": null}}}, {"quantity": "the lowest temperature at which the precursor by itself goes on depositing if its carbon can also become graphite with no barrier, in K", "methods_and_checks": ["Our own mean-field simulations of thermal ALD on one face of the film, every 25 °C from 50 to 650 °C, with rate constants from plane-wave DFT: rev-vdW-DF2's structures and vibrations, and each functional's single points. Doses are 10 Pa of the precursor for 2 s and 100 Pa of each co-reactant for 10 s. optB88-vdW is close kin to rev-vdW-DF2, and RPBE has no dispersion, which can give a molecule a false barrier to landing. The model has only the film's own surface and buries free carbon only where a quantity says so, so it can miss the decomposition that ends a real window. It assumes that by-products never return, so that an uphill cycle can run, that a dose of Si or B limits itself, and that just one layer of a compound film can react in a cycle, and mixes freely. It also assumes that H and a co-reactant's own species don't crowd the precursor's, though in DFT's layers they do. Many windows rest on that, so a note gives rev-vdW-DF2's value with shared crowding where it differs. Each cycle has its own list of steps, whose choice can change a carbon-bearing precursor's growth hundreds of times, and decide whether there is any. A full layer can jam, since a step's products need their whole size in it, which can give a false lack of growth. Growth can be very sensitive to those sizes: making one residue 7% smaller cut one cycle's a hundredfold, and giving fragments that differ only in H their own sizes, in place of one, moved some onsets by over 200 K, in several functionals alike. Growth counts as the film's where it's near its composition, the precursor doesn't go on depositing with its residues, and no one foreign solid stays favoured, with over one atom a nm² of its foreign elements on the face, through all the doses (in unlimited growth, the precursor's) of the last cycle, or of most of the last ones where they swing. One usually is after some dose, so a real film may be impure. Growth doesn't count as self-limited where a longer dose of the precursor, or of a co-reactant with Al or Zn, was found to raise the deposit steeply, to several layers. All four functionals put every checked deposition from a halide, a carbonyl or RuO4 too far uphill, by about half of its enthalpy's mean size, so a lack of growth, or etching, may be false even where they agree. This model missed our pass mark against published processes (70% of each outcome right, and temperatures within 50 K, better than guessing their median and 75% in order). So did an earlier version, whose cases guided its changes. It ran at its own doses, on flat faces, and is fitted to no case, but wasn't built blind to any. Growth counted, self-limited or not, at any temperature that the paper tried, unless one foreign solid stayed favoured. The figures are rev-vdW-DF2's. Its new cases are too few for a pass. Of 6 processes that grew the metal, it grew it in 3, but all of those are just old cases with one more dose. In 6 that grew an oxide or a nitride, it grew no metal, but nothing else either. For 7 precursors, its temperatures of decomposition were a mean 219 K from the published ones (42% of the absolute temperature; +162 K with its sign), or 120 K (23%; +40 K) if their carbon can become graphite, against 85 K for guessing their median. Many of the published ones are only upper bounds, and one is disputed. On the old cases, which are no test of the changes, it grew the metal in 19 of the 24 that did (RPBE in 4, and rev-vdW-DF2 in 2 if every adsorbate crowds every other), and wrongly in 3 of the 11 that didn't. It was off by 78 K (16%; +58 K) in 18 lowest reported temperatures of growth, against 47 K for guessing, and by 267 K (50%; +255 K) in 8 of decomposition, or 126 K (24%; +37 K) with graphite, against 86 K. Temperatures outside 50 to 650 °C count as those ends, and without graphite 9 of the 15 precursors didn't decompose below 650 °C. Most of the processes that grew the metal burn the ligands of Ru, Rh or Ir, and none confirms the model's growth from a chloride, or of a silicide or an aluminide. The model also missed our pass mark on published processes for Co, Cu, Ni, Pt, W and four nitrides, with no silicide or aluminide among them. They were listed beforehand, but the model was then changed after runs on closely related cycles, and a few weren't calculated. In rev-vdW-DF2 it grew the metal in 13 of 15 that did (7 if every adsorbate crowds every other, and 4 in RPBE), though two of those were only a Cu precursor's own decomposition. The count stayed at 13 until more of nitrogen's steps were added, which made it 14, but that came after these results had been seen, so the gain is no test. It grew the metal in just 2 of 12 more that had been set aside as poorer tests. It grew a conducting nitride in 2 of 10 that did, and only from 450 °C. Of 28 that gave an oxide, another nitride or nothing, it wrongly grew the conductor in 11 (4 with that crowding), and nothing in 14. With O₂ or O₃ as the only co-reactant, all 12 processes of Co, Cu, Ni and W really gave oxides, but it gave the metal in 7. It was off by a mean 122 K (23% of the absolute temperature; +89 K with its sign) in 11 lowest reported temperatures of growth, most of all on the nitrides, against 79 K for guessing their median. In 11 temperatures of decomposition, many only bounds and none on Cu or Ni, it was off by 264 K (51%; +264 K), or 135 K (26%; +84 K) with graphite, against 66 K. Those figures count as 650 °C the 2 that didn't grow below that, and the 7 that didn't decompose (1 with graphite)."], "members": [{"member": "Ru(0001)", "note": "With shared crowding, 623 K. The precursor's carbon has no sink in the model's main runs, so any that stays shuts the face, and limits the growth by assumption. A lack of deposition by the precursor alone, or a window's upper end, is therefore no sign that it's stable. In the other limit, if its carbon can also become graphite with no barrier, which may be too easy, the precursor alone first goes on depositing at 375 °C in rev-vdW-DF2. Only bare C atoms and chains become graphite, so any other fragments can jam the face, and delay that by over 100 K.", "rev-vdW-DF2": 648.0, "r²SCAN+rVV10": 673.0, "optB88-vdW": 623.0, "RPBE": 573.0}, {"member": "Ru(10-11)", "note": "No temperature can be given in RPBE. The precursor's carbon has no sink in the model's main runs, so any that stays shuts the face, and limits the growth by assumption. A lack of deposition by the precursor alone, or a window's upper end, is therefore no sign that it's stable. In the other limit, if its carbon can also become graphite with no barrier, which may be too easy, the precursor alone first goes on depositing at 325 °C in rev-vdW-DF2. Only bare C atoms and chains become graphite, so any other fragments can jam the face, and delay that by over 100 K. Near or below the simulated amounts of O*, DFT's layers rebuild the face or react, so their saturation is unsure, and a real face may go on reacting.", "rev-vdW-DF2": 598.0, "r²SCAN+rVV10": 623.0, "optB88-vdW": 598.0}, {"member": "Ru(10-15)", "note": "In the model all sites are alike, and each fragment and top has the best place that was found, so on this face every site can act as the step's edge, and the terraces have no paths of their own. As the precursor lands, a ligand already lets go of much of its hold on the metal, so its binding includes that, and its first barriers aren't those of the whole molecule. Whether a search finds such a form is partly chance, and can make similar precursors' binding differ by over 2 eV. The precursor's carbon has no sink in the model's main runs, so any that stays shuts the face, and limits the growth by assumption. A lack of deposition by the precursor alone, or a window's upper end, is therefore no sign that it's stable. In the other limit, if its carbon can also become graphite with no barrier, which may be too easy, the precursor alone first goes on depositing at 300 °C in rev-vdW-DF2. Only bare C atoms and chains become graphite, so any other fragments can jam the face, and delay that by over 100 K. Near or below the simulated amounts of O*, DFT's layers rebuild the face or react, so their saturation is unsure, and a real face may go on reacting.", "rev-vdW-DF2": 573.0, "r²SCAN+rVV10": 623.0, "optB88-vdW": 573.0}]}, {"quantity": "the width of the film's window of self-limited growth up to 400 °C, in K (25 for each temperature in it)", "methods_and_checks": ["Our own mean-field simulations of thermal ALD on one face of the film, every 25 °C from 50 to 650 °C, with rate constants from plane-wave DFT: rev-vdW-DF2's structures and vibrations, and each functional's single points. Doses are 10 Pa of the precursor for 2 s and 100 Pa of each co-reactant for 10 s. optB88-vdW is close kin to rev-vdW-DF2, and RPBE has no dispersion, which can give a molecule a false barrier to landing. The model has only the film's own surface and buries free carbon only where a quantity says so, so it can miss the decomposition that ends a real window. It assumes that by-products never return, so that an uphill cycle can run, that a dose of Si or B limits itself, and that just one layer of a compound film can react in a cycle, and mixes freely. It also assumes that H and a co-reactant's own species don't crowd the precursor's, though in DFT's layers they do. Many windows rest on that, so a note gives rev-vdW-DF2's value with shared crowding where it differs. Each cycle has its own list of steps, whose choice can change a carbon-bearing precursor's growth hundreds of times, and decide whether there is any. A full layer can jam, since a step's products need their whole size in it, which can give a false lack of growth. Growth can be very sensitive to those sizes: making one residue 7% smaller cut one cycle's a hundredfold, and giving fragments that differ only in H their own sizes, in place of one, moved some onsets by over 200 K, in several functionals alike. Growth counts as the film's where it's near its composition, the precursor doesn't go on depositing with its residues, and no one foreign solid stays favoured, with over one atom a nm² of its foreign elements on the face, through all the doses (in unlimited growth, the precursor's) of the last cycle, or of most of the last ones where they swing. One usually is after some dose, so a real film may be impure. Growth doesn't count as self-limited where a longer dose of the precursor, or of a co-reactant with Al or Zn, was found to raise the deposit steeply, to several layers. All four functionals put every checked deposition from a halide, a carbonyl or RuO4 too far uphill, by about half of its enthalpy's mean size, so a lack of growth, or etching, may be false even where they agree. This model missed our pass mark against published processes (70% of each outcome right, and temperatures within 50 K, better than guessing their median and 75% in order). So did an earlier version, whose cases guided its changes. It ran at its own doses, on flat faces, and is fitted to no case, but wasn't built blind to any. Growth counted, self-limited or not, at any temperature that the paper tried, unless one foreign solid stayed favoured. The figures are rev-vdW-DF2's. Its new cases are too few for a pass. Of 6 processes that grew the metal, it grew it in 3, but all of those are just old cases with one more dose. In 6 that grew an oxide or a nitride, it grew no metal, but nothing else either. For 7 precursors, its temperatures of decomposition were a mean 219 K from the published ones (42% of the absolute temperature; +162 K with its sign), or 120 K (23%; +40 K) if their carbon can become graphite, against 85 K for guessing their median. Many of the published ones are only upper bounds, and one is disputed. On the old cases, which are no test of the changes, it grew the metal in 19 of the 24 that did (RPBE in 4, and rev-vdW-DF2 in 2 if every adsorbate crowds every other), and wrongly in 3 of the 11 that didn't. It was off by 78 K (16%; +58 K) in 18 lowest reported temperatures of growth, against 47 K for guessing, and by 267 K (50%; +255 K) in 8 of decomposition, or 126 K (24%; +37 K) with graphite, against 86 K. Temperatures outside 50 to 650 °C count as those ends, and without graphite 9 of the 15 precursors didn't decompose below 650 °C. Most of the processes that grew the metal burn the ligands of Ru, Rh or Ir, and none confirms the model's growth from a chloride, or of a silicide or an aluminide. The model also missed our pass mark on published processes for Co, Cu, Ni, Pt, W and four nitrides, with no silicide or aluminide among them. They were listed beforehand, but the model was then changed after runs on closely related cycles, and a few weren't calculated. In rev-vdW-DF2 it grew the metal in 13 of 15 that did (7 if every adsorbate crowds every other, and 4 in RPBE), though two of those were only a Cu precursor's own decomposition. The count stayed at 13 until more of nitrogen's steps were added, which made it 14, but that came after these results had been seen, so the gain is no test. It grew the metal in just 2 of 12 more that had been set aside as poorer tests. It grew a conducting nitride in 2 of 10 that did, and only from 450 °C. Of 28 that gave an oxide, another nitride or nothing, it wrongly grew the conductor in 11 (4 with that crowding), and nothing in 14. With O₂ or O₃ as the only co-reactant, all 12 processes of Co, Cu, Ni and W really gave oxides, but it gave the metal in 7. It was off by a mean 122 K (23% of the absolute temperature; +89 K with its sign) in 11 lowest reported temperatures of growth, most of all on the nitrides, against 79 K for guessing their median. In 11 temperatures of decomposition, many only bounds and none on Cu or Ni, it was off by 264 K (51%; +264 K), or 135 K (26%; +84 K) with graphite, against 66 K. Those figures count as 650 °C the 2 that didn't grow below that, and the 7 that didn't decompose (1 with graphite)."], "members": [{"member": "Ru(0001)", "note": "With shared crowding, 0 K. The precursor's own deposition leaves 150 K of rev-vdW-DF2's window if its carbon can also become graphite with no barrier. At 325 °C rev-vdW-DF2 favours solid C after Ru(C2H5)Cp(CO)2, by 0.87 eV an atom; and RuO2 after O2, by 0.66 eV an atom. The model keeps such atoms on top, for another dose to remove, so a real film may be less pure, or that solid. The precursor's carbon has no sink in the model's main runs, so any that stays shuts the face, and limits the growth by assumption. A lack of deposition by the precursor alone, or a window's upper end, is therefore no sign that it's stable. In the other limit, if its carbon can also become graphite with no barrier, which may be too easy, the precursor alone first goes on depositing at 375 °C in rev-vdW-DF2. Only bare C atoms and chains become graphite, so any other fragments can jam the face, and delay that by over 100 K. RuO2 leaves as fast as its vapour pressure in the model allows at 500 °C in RPBE. That rate is an upper bound, and the pressure can be several powers of ten off, so any etching, onset or end of growth there is unsure. Up to 400 °C the film is etched as RuO4 in only some functionals (375 to 400 °C in RPBE), so that may be their error.", "rev-vdW-DF2": 200.0}, {"member": "Ru(10-11)", "note": "With shared crowding, 0 K. At 300 °C rev-vdW-DF2 favours solid C after Ru(C2H5)Cp(CO)2, by 0.72 eV an atom; and RuO2 after O2, by 0.68 eV an atom. The model keeps such atoms on top, for another dose to remove, so a real film may be less pure, or that solid. The precursor's carbon has no sink in the model's main runs, so any that stays shuts the face, and limits the growth by assumption. A lack of deposition by the precursor alone, or a window's upper end, is therefore no sign that it's stable. In the other limit, if its carbon can also become graphite with no barrier, which may be too easy, the precursor alone first goes on depositing at 325 °C in rev-vdW-DF2. Only bare C atoms and chains become graphite, so any other fragments can jam the face, and delay that by over 100 K. RuO3 leaves as fast as its vapour pressure in the model allows at 625 to 650 °C in r²SCAN+rVV10. That rate is an upper bound, and the pressure can be several powers of ten off, so any etching, onset or end of growth there is unsure. Near or below the simulated amounts of O*, DFT's layers rebuild the face or react, so their saturation is unsure, and a real face may go on reacting.", "rev-vdW-DF2": 225.0, "r²SCAN+rVV10": 200.0, "optB88-vdW": 225.0, "RPBE": 225.0}, {"member": "Ru(10-15)", "note": "With shared crowding, 25 K. At 300 °C rev-vdW-DF2 favours solid C after Ru(C2H5)Cp(CO)2, by 0.06 eV an atom; and RuO2 after O2, by 0.68 eV an atom. The model keeps such atoms on top, for another dose to remove, so a real film may be less pure, or that solid. In the model all sites are alike, and each fragment and top has the best place that was found, so on this face every site can act as the step's edge, and the terraces have no paths of their own. As the precursor lands, a ligand already lets go of much of its hold on the metal, so its binding includes that, and its first barriers aren't those of the whole molecule. Whether a search finds such a form is partly chance, and can make similar precursors' binding differ by over 2 eV. The precursor's carbon has no sink in the model's main runs, so any that stays shuts the face, and limits the growth by assumption. A lack of deposition by the precursor alone, or a window's upper end, is therefore no sign that it's stable. In the other limit, if its carbon can also become graphite with no barrier, which may be too easy, the precursor alone first goes on depositing at 300 °C in rev-vdW-DF2. Only bare C atoms and chains become graphite, so any other fragments can jam the face, and delay that by over 100 K. RuO2 or RuO3 leaves as fast as its vapour pressure in the model allows at 550 to 650 °C in rev-vdW-DF2; 600 to 650 °C in r²SCAN+rVV10; 525 to 650 °C in optB88-vdW; 400 to 575 °C in RPBE. That rate is an upper bound, and the pressure can be several powers of ten off, so any etching, onset or end of growth there is unsure. Up to 400 °C the film is etched as RuO4 in only some functionals (275 to 400 °C in RPBE), so that may be their error. Near or below the simulated amounts of O*, DFT's layers rebuild the face or react, so their saturation is unsure, and a real face may go on reacting.", "rev-vdW-DF2": 250.0, "r²SCAN+rVV10": 225.0, "optB88-vdW": 225.0, "RPBE": 75.0}]}]}